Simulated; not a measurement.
{"material": "P-3m1 HfS₂(0001) on F-43m BP(110)", "family": "junctions of semiconductors and insulators", "design": {"substrate": "BP", "film": "HfS2", "fit": 1}, "method": "One abrupt interface between two stoichiometric slabs in vacuum, at 0 K, with the film strained to the substrate. Indices are on the axes of each space group's standard setting. Each crystal was relaxed beforehand in r²SCAN+rVV10 in VASP. The learned potential PET-MAD ranked its faces and endings, and with D3 chose the arrangement, and but for magnetic metals and some other magnets set the film's thinning and inner displacements and each slab's far face, which DFT holds as they are. r²SCAN+rVV10 in our DFT code (PAW, 480 eV, dipole correction) relaxed up to 6 Å on each side of the interface, and the same atoms of each slab alone, for up to three pairs of endings. The values are those of the pair with the highest work of separation less the cost of its two cuts, which is the potential's less what the bare slabs gain in DFT. Band edges are those of the unstrained bulk crystals in HSE06, plus any spin–orbit shift from r²SCAN in VASP, lined up by the atoms' potentials in each slab's middle, and followed to the interface along any field there.", "check_against_measurements": {"summary": "The valence offsets were compared with published measurements on 103 pairs, whatever face was measured, and the conduction offsets on 40, many of them derived from measured gaps. They were 0.91 and 0.93 eV off (root mean square). Half of the valence offsets were within 0.38 eV, but 19 missed by over 1 eV, and the worst by 3.9 eV. Sorted afterwards, those with a face that is said to be made neutral by a partly filled plane, or with a warning of a field, did no better than predicting no change, and those with a gap of over 6 eV were about 1.2 eV off. The work and the dipole are unchecked. About a fifth of the library was added after this comparison: most of its magnets, ordered alloys and semimetals, every crystal of over 24 atoms, and those with Pr, Nd or a noble gas.", "properties": {"valence offset": {"bar": "missed, with a mean error in a change of 0.92 eV, against a bar of 0.35 and 1.76 for predicting no change", "least_change_taken_as_resolved": "0.95 eV"}, "conduction offset": {"bar": "missed, with a mean error in a change of 0.70 eV, against a bar of 0.35 and 1.42 for predicting no change", "least_change_taken_as_resolved": "0.95 eV"}}}, "known_limit": "Our DFT code often warns that a k-mesh, which is shifted off Γ, lacks the crystal's symmetry. For 107 bulk crystals with that warning, the HSE06 gaps were within 0.1 eV of VASP's. Its effect on the slabs is untested.", "warnings": ["Nothing tests how far the two crystals would react in time, or whether this interface could be grown. Other faces, endings or oxygen contents can give very different values."], "substrate": {"formula": "BP", "space_group": "F-43m", "lattice_lengths_A": [4.527, 4.527, 4.527], "face": "(110)", "cells_in_the_ending": 1, "outer_planes_before_relaxing": "BP, BP at 1.6 Å", "on_the_relaxed_bare_face": "each element's outermost atom lies at a depth of 0.0 Å for P and 0.5 Å for B", "hse06_gap_eV": 1.95, "r2scan_rvv10_gap_without_spin_orbit_coupling_eV": 1.38, "spin_orbit_coupling_included": false, "bare_ionisation_energy_eV": 6.09, "bare_electron_affinity_eV": 4.14}, "film": {"formula": "HfS2", "space_group": "P-3m1", "lattice_lengths_A": [3.63, 3.63, 5.885], "face": "(0001)", "cells_in_the_ending": 1, "outer_planes_before_relaxing": "S, Hf at 1.4 Å, S at 2.9 Å", "on_the_relaxed_bare_face": "each element's outermost atom lies at a depth of 0.0 Å for S and 1.4 Å for Hf", "note": "The lattice lengths are the unstrained crystal's, and the bare levels the strained film's.", "hse06_gap_eV": 1.85, "r2scan_rvv10_gap_without_spin_orbit_coupling_eV": 1.33, "spin_orbit_coupling_included": true, "bare_ionisation_energy_eV": 6.86, "bare_electron_affinity_eV": 5.01}, "fit": "5 cells of HfS₂(0001) on 4 of BP(110), with [1-100] along [1-10], in 58.0 Å² and 172 atoms; the film is strained by +1.8% and −0.2% in the plane and −0.3% along its normal", "values": {"valence_offset_eV": -0.8, "conduction_offset_eV": -0.9, "work_of_separation_J_per_m2": 0.29, "shortest_distance_across_A": 3.48, "interface_dipole_eV": -0.03, "alignment": "staggered (type II), with the lower conduction edge in HfS₂ and the higher valence edge in BP"}, "standard_errors": {}, "definitions": {"valence_offset_eV": "The film's valence edge less the substrate's.", "conduction_offset_eV": "The film's conduction edge less the substrate's.", "work_of_separation_J_per_m2": "The energy to part the interface into two relaxed slabs, with the film still strained.", "shortest_distance_across_A": "The shortest distance between an atom of the substrate and one of the film.", "interface_dipole_eV": "How far joining raises the film's levels against the substrate's, from where a common vacuum level puts them."}, "search": ["the learned potential PET-MAD, with D3's dispersion, relaxed 32 placings, and has a work of separation of 0.29 J/m² for this one", "BP ends, before relaxing and in one cell of its face, in BP, BP at 1.6 Å", "HfS₂ ends, before relaxing and in one cell of its face, in S, Hf at 1.4 Å, S at 2.9 Å"], "other_endings": [], "bonding": "shortest distance across 3.48 Å (S–P, the film's atom first); contacts within 1.17 times their covalent radii and 0.7 Å of both atoms' shortest: none", "structure": {"cell_A": [[-6.402, 0.0, 0.0], [-3.201, -9.054, 0.0], [0.0, 0.0, 57.6]], "symbols": "B P B P B P B P B P B P B P B P B P B P B P B P B P B P B P B P B P B P B P B P B P B P B P B P B P B P B P B P B P B P B P B P B P B P B P B P B P B P B P B P B P B P B P B P B P B P B P B P B P B P B P B P B P B P B P B P S Hf S S Hf S S Hf S S Hf S S Hf S S Hf S S Hf S S Hf S S Hf S S Hf S S Hf S S Hf S S Hf S S Hf S S Hf S S Hf S S Hf S S Hf S S Hf S S Hf S", "substrate_atoms": 112, "positions_from_the_learned_potential_A": [[-4.8, -2.5, 6.99], [-6.4, -3.44, 6.52], [-6.4, -4.52, 8.24], [-4.8, -1.1, 8.26], [-4.8, -2.26, 9.87], [-6.4, -3.4, 9.86], [-6.4, -4.53, 11.47], [-4.8, -1.13, 11.47], [-4.8, -2.26, 13.07], [-6.4, -3.4, 13.07], [-6.4, -4.53, 14.67], [-4.8, -1.13, 14.67], [-4.8, -2.26, 16.27], [-6.4, -3.4, 16.27], [-6.4, -4.53, 17.87], [-4.8, -1.13, 17.87], [-4.8, -2.26, 19.47], [-6.4, -3.4, 19.47], [-6.4, -4.53, 21.07], [-4.8, -1.13, 21.07], [-4.8, -2.26, 22.67], [-6.4, -3.39, 22.67], [-6.4, -4.53, 24.26], [-4.8, -1.13, 24.27], [-4.8, -2.26, 25.89], [-6.4, -3.36, 25.87], [-6.4, -4.76, 27.15], [-4.8, -1.18, 27.6], [-1.6, -2.5, 6.99], [-3.2, -3.44, 6.52], [-3.2, -4.52, 8.24], [-1.6, -1.1, 8.26], [-1.6, -2.26, 9.87], [-3.2, -3.4, 9.86], [-3.2, -4.53, 11.47], [-1.6, -1.13, 11.47], [-1.6, -2.26, 13.07], [-3.2, -3.4, 13.07], [-3.2, -4.53, 14.67], [-1.6, -1.13, 14.67], [-1.6, -2.26, 16.27], [-3.2, -3.4, 16.27], [-3.2, -4.53, 17.87], [-1.6, -1.13, 17.87], [-1.6, -2.26, 19.47], [-3.2, -3.4, 19.47], [-3.2, -4.53, 21.07], [-1.6, -1.13, 21.07], [-1.6, -2.26, 22.67], [-3.2, -3.39, 22.67], [-3.2, -4.53, 24.27], [-1.6, -1.13, 24.27], [-1.6, -2.26, 25.89], [-3.2, -3.36, 25.88], [-3.2, -4.76, 27.16], [-1.6, -1.18, 27.61], [-4.8, -7.02, 6.99], [-6.4, -7.97, 6.52], [-6.4, -9.05, 8.24], [-4.8, -5.63, 8.26], [-4.8, -6.79, 9.87], [-6.4, -7.93, 9.86], [-3.2, 0.0, 11.47], [-4.8, -5.66, 11.47], [-4.8, -6.79, 13.07], [-6.4, -7.92, 13.07], [-3.2, 0.0, 14.67], [-4.8, -5.66, 14.67], [-4.8, -6.79, 16.27], [-6.4, -7.92, 16.27], [-3.2, 0.0, 17.87], [-4.8, -5.66, 17.87], [-4.8, -6.79, 19.47], [-6.4, -7.92, 19.47], [-3.2, 0.0, 21.07], [-4.8, -5.66, 21.07], [-4.8, -6.79, 22.67], [-6.4, -7.92, 22.67], [-3.2, -0.0, 24.26], [-4.8, -5.66, 24.27], [-4.8, -6.78, 25.89], [-6.4, -7.89, 25.88], [-3.2, -0.24, 27.15], [-4.8, -5.7, 27.6], [-8.0, -7.02, 6.99], [-3.2, -7.97, 6.52], [-3.2, -9.05, 8.24], [-8.0, -5.63, 8.26], [-8.0, -6.79, 9.87], [-3.2, -7.93, 9.86], [0.0, 0.0, 11.47], [-8.0, -5.66, 11.47], [-8.0, -6.79, 13.07], [-3.2, -7.92, 13.07], [0.0, 0.0, 14.67], [-8.0, -5.66, 14.67], [-8.0, -6.79, 16.27], [-3.2, -7.92, 16.27], [0.0, 0.0, 17.87], [-8.0, -5.66, 17.87], [-8.0, -6.79, 19.47], [-3.2, -7.92, 19.47], [0.0, 0.0, 21.07], [-8.0, -5.66, 21.07], [-8.0, -6.79, 22.67], [-3.2, -7.92, 22.67], [-3.2, -9.05, 24.26], [-8.0, -5.66, 24.27], [-8.0, -6.78, 25.89], [-3.2, -7.89, 25.88], [-6.41, -0.24, 27.16], [-8.0, -5.7, 27.61], [-5.35, -3.56, 51.08], [-4.27, -1.75, 49.66], [-6.4, -1.75, 48.24], [-5.32, -3.56, 45.23], [-4.24, -1.75, 43.8], [-6.36, -1.75, 42.38], [-5.32, -3.56, 39.36], [-4.24, -1.75, 37.94], [-6.36, -1.75, 36.52], [-5.28, -3.57, 33.52], [-4.21, -1.77, 32.09], [-6.34, -1.77, 30.69], [-2.15, -5.37, 51.08], [-7.47, -3.56, 49.66], [-3.19, -3.56, 48.24], [-2.12, -5.37, 45.23], [-7.44, -3.56, 43.8], [-3.16, -3.57, 42.38], [-2.12, -5.37, 39.36], [-7.44, -3.56, 37.94], [-3.16, -3.57, 36.52], [-2.09, -5.39, 33.52], [-7.41, -3.57, 32.12], [-3.13, -3.58, 30.66], [-8.55, -8.99, 51.08], [-7.47, -7.19, 49.66], [-3.19, -7.18, 48.24], [-8.52, -9.0, 45.23], [-7.44, -7.19, 43.8], [-3.16, -7.19, 42.38], [-8.52, -9.0, 39.36], [-7.44, -7.19, 37.94], [-3.16, -7.19, 36.52], [-8.49, -9.01, 33.51], [-7.41, -7.2, 32.11], [-3.13, -7.2, 30.66], [-5.35, -7.18, 51.08], [-4.27, -5.38, 49.66], [-6.4, -5.37, 48.24], [-5.32, -7.19, 45.23], [-4.24, -5.38, 43.8], [-6.36, -5.38, 42.38], [-5.32, -7.19, 39.36], [-4.24, -5.38, 37.94], [-6.36, -5.38, 36.52], [-5.29, -7.2, 33.52], [-4.2, -5.39, 32.1], [-6.34, -5.38, 30.7], [-2.15, -1.75, 51.08], [-4.27, -9.0, 49.66], [-6.4, -8.99, 48.24], [-2.12, -1.75, 45.23], [-4.24, -9.0, 43.8], [-6.36, -9.0, 42.38], [-2.12, -1.75, 39.36], [-4.24, -9.0, 37.94], [-6.36, -9.0, 36.52], [-2.1, -1.76, 33.52], [-4.2, -9.01, 32.11], [-6.33, -9.0, 30.67]], "relaxed_positions_A": [[-4.8, -2.5, 6.99], [-6.4, -3.44, 6.52], [-6.4, -4.52, 8.24], [-4.8, -1.1, 8.26], [-4.8, -2.26, 9.87], [-6.4, -3.4, 9.86], [-6.4, -4.53, 11.47], [-4.8, -1.13, 11.47], [-4.8, -2.26, 13.07], [-6.4, -3.4, 13.07], [-6.4, -4.53, 14.67], [-4.8, -1.13, 14.67], [-4.8, -2.26, 16.27], [-6.4, -3.4, 16.27], [-6.4, -4.53, 17.87], [-4.8, -1.13, 17.87], [-4.8, -2.26, 19.47], [-6.4, -3.4, 19.47], [-6.4, -4.53, 21.07], [-4.8, -1.13, 21.07], [-4.8, -2.26, 22.67], [-6.4, -3.39, 22.67], [-6.4, -4.53, 24.26], [-4.8, -1.13, 24.28], [-4.8, -2.27, 25.88], [-6.4, -3.37, 25.88], [-6.4, -4.78, 27.14], [-4.8, -1.2, 27.61], [-1.6, -2.5, 6.99], [-3.2, -3.44, 6.52], [-3.2, -4.52, 8.24], [-1.6, -1.1, 8.26], [-1.6, -2.26, 9.87], [-3.2, -3.4, 9.86], [-3.2, -4.53, 11.47], [-1.6, -1.13, 11.47], [-1.6, -2.26, 13.07], [-3.2, -3.4, 13.07], [-3.2, -4.53, 14.67], [-1.6, -1.13, 14.67], [-1.6, -2.26, 16.27], [-3.2, -3.4, 16.27], [-3.2, -4.53, 17.87], [-1.6, -1.13, 17.87], [-1.6, -2.26, 19.47], [-3.2, -3.4, 19.47], [-3.2, -4.53, 21.07], [-1.6, -1.13, 21.07], [-1.6, -2.26, 22.67], [-3.2, -3.39, 22.67], [-3.2, -4.53, 24.27], [-1.6, -1.13, 24.28], [-1.6, -2.27, 25.88], [-3.2, -3.37, 25.88], [-3.2, -4.78, 27.15], [-1.6, -1.2, 27.61], [-4.8, -7.02, 6.99], [-6.4, -7.97, 6.52], [-6.4, -9.05, 8.24], [-4.8, -5.63, 8.26], [-4.8, -6.79, 9.87], [-6.4, -7.93, 9.86], [-3.2, 0.0, 11.47], [-4.8, -5.66, 11.47], [-4.8, -6.79, 13.07], [-6.4, -7.92, 13.07], [-3.2, 0.0, 14.67], [-4.8, -5.66, 14.67], [-4.8, -6.79, 16.27], [-6.4, -7.92, 16.27], [-3.2, 0.0, 17.87], [-4.8, -5.66, 17.87], [-4.8, -6.79, 19.47], [-6.4, -7.92, 19.47], [-3.2, 0.0, 21.07], [-4.8, -5.66, 21.07], [-4.8, -6.79, 22.67], [-6.4, -7.92, 22.67], [-3.2, -0.0, 24.27], [-4.8, -5.66, 24.28], [-4.8, -6.79, 25.88], [-6.4, -7.9, 25.88], [-3.2, -0.25, 27.15], [-4.8, -5.73, 27.61], [-8.0, -7.02, 6.99], [-3.2, -7.97, 6.52], [-3.2, -9.05, 8.24], [-8.0, -5.63, 8.26], [-8.0, -6.79, 9.87], [-3.2, -7.93, 9.86], [0.0, 0.0, 11.47], [-8.0, -5.66, 11.47], [-8.0, -6.79, 13.07], [-3.2, -7.92, 13.07], [0.0, 0.0, 14.67], [-8.0, -5.66, 14.67], [-8.0, -6.79, 16.27], [-3.2, -7.92, 16.27], [0.0, 0.0, 17.87], [-8.0, -5.66, 17.87], [-8.0, -6.79, 19.47], [-3.2, -7.92, 19.47], [0.0, 0.0, 21.07], [-8.0, -5.66, 21.07], [-8.0, -6.79, 22.67], [-3.2, -7.92, 22.67], [-3.2, -9.06, 24.27], [-8.0, -5.66, 24.28], [-8.0, -6.79, 25.89], [-3.2, -7.9, 25.88], [-6.4, -0.25, 27.15], [-8.0, -5.72, 27.62], [-5.35, -3.57, 51.11], [-4.28, -1.76, 49.69], [-6.4, -1.76, 48.27], [-5.33, -3.57, 45.26], [-4.25, -1.76, 43.83], [-6.37, -1.76, 42.41], [-5.33, -3.57, 39.39], [-4.25, -1.76, 37.97], [-6.37, -1.76, 36.55], [-5.28, -3.57, 33.54], [-4.21, -1.77, 32.1], [-6.34, -1.77, 30.71], [-2.15, -5.38, 51.11], [-7.48, -3.57, 49.69], [-3.2, -3.57, 48.27], [-2.12, -5.38, 45.26], [-7.45, -3.57, 43.83], [-3.17, -3.57, 42.41], [-2.12, -5.38, 39.39], [-7.45, -3.57, 37.97], [-3.17, -3.57, 36.55], [-2.09, -5.39, 33.54], [-7.41, -3.57, 32.13], [-3.13, -3.58, 30.67], [-8.55, -9.0, 51.11], [-7.48, -7.19, 49.69], [-3.2, -7.19, 48.27], [-8.53, -9.0, 45.26], [-7.45, -7.19, 43.83], [-3.17, -7.19, 42.41], [-8.53, -9.0, 39.39], [-7.45, -7.19, 37.97], [-3.17, -7.19, 36.55], [-8.48, -9.01, 33.54], [-7.41, -7.2, 32.12], [-3.13, -7.2, 30.68], [-5.35, -7.19, 51.11], [-4.28, -5.38, 49.69], [-6.4, -5.38, 48.27], [-5.33, -7.19, 45.26], [-4.25, -5.38, 43.83], [-6.37, -5.38, 42.41], [-5.33, -7.19, 39.39], [-4.25, -5.38, 37.97], [-6.37, -5.38, 36.55], [-5.29, -7.2, 33.54], [-4.21, -5.39, 32.11], [-6.34, -5.38, 30.71], [-2.15, -1.75, 51.11], [-4.28, -9.0, 49.69], [-6.4, -9.0, 48.27], [-2.12, -1.76, 45.26], [-4.25, -9.0, 43.83], [-6.37, -9.0, 42.41], [-2.12, -1.76, 39.39], [-4.25, -9.0, 37.97], [-6.37, -9.0, 36.55], [-2.1, -1.76, 33.54], [-4.21, -9.01, 32.12], [-6.33, -9.0, 30.68]], "largest_force_eV_per_A": 0.032}, "run_times": ["structure search with the learned potential PET-MAD and D3 (172 atoms): 479 s on 16 vCPUs (AMD EPYC).", "r²SCAN+rVV10 potentials and edges of a bulk crystal in our DFT code, 2 runs (2 to 3 atoms): 5 to 6 s each on 16 vCPUs (AMD EPYC, Intel Xeon).", "HSE06 band edges of a bulk crystal in our DFT code, 2 runs (2 to 3 atoms): 7 to 8 s each on 16 vCPUs (AMD EPYC, Intel Xeon).", "r²SCAN+rVV10 relaxation of a slab in our DFT code, 3 runs (60 to 172 atoms): 33 to 343 s each on 16 vCPUs (AMD EPYC, Intel Xeon).", "r²SCAN+rVV10 single point of a slab in our DFT code, 3 runs (60 to 172 atoms): 28 to 321 s each on 16 vCPUs (AMD EPYC, Intel Xeon)."]}